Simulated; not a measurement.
{"material": "amorphous As₂₆S₇₄", "family": "chalcogenide glasses", "design": {"Ge": 0, "As": 26, "Sb": 0, "Si": 0, "Ga": 0, "chalcogens": {"S": 100}}, "nominal_atomic_percent": {"As": 26, "S": 74.0}, "method": "One small cell of this glass, which a learned potential quenched from the melt. r²SCAN-D3 in the DFT code relaxed the atoms without spin, in a cell whose volume the potential had set, and HSE06 was run on the result. A gap lies between a cell's highest filled and lowest empty levels at Γ. The gap without tail states leaves about four orbitals per hundred atoms out of each band. The formation energy is from the elements' crystals, with no correction. The quench is many orders of magnitude faster than any real melt's, and the glass has no hydrogen or pores, so a deposited film may be denser or lighter. This composition may crystallise or unmix when it is really melted. In tests r²SCAN-D3 lowered the potential's resting cells by 20 to 75 meV/atom, so the potential's structures are approximate.", "check_against_measurements": "None of these values has been checked against measurements.", "atoms_in_the_cell": {"As": 20, "S": 57}, "shows_crystalline_order": false, "formation_energy_ev_per_atom": -0.019, "r2scan_gap_ev": 1.845, "r2scan_gap_without_tail_states_ev": 2.231, "hse06_gap_ev": 2.526, "hse06_gap_without_tail_states_ev": 2.898, "relaxation": {"converged": true, "steps": 35, "energy_change_ev": -3.139, "largest_force_left_ev_per_angstrom": 0.049}, "structure_from_the_learned_potential": {"cubic_cell_side_angstrom": 12.818, "positions_angstrom": {"As": [[11.888, 0.807, 8.966], [5.02, 0.148, 3.352], [11.777, 9.379, 3.263], [11.236, 3.7, 9.963], [1.887, 10.47, 10.132], [10.46, 0.22, 3.877], [9.871, 12.403, 11.614], [1.936, 10.248, 0.743], [4.112, 12.199, 8.73], [3.234, 5.18, 6.633], [5.441, 6.13, 9.162], [7.853, 0.025, 6.109], [8.51, 4.948, 8.02], [4.77, 9.709, 6.28], [11.848, 1.236, 1.103], [2.945, 2.842, 4.296], [5.953, 4.316, 11.672], [0.99, 10.359, 6.022], [12.243, 7.966, 7.338], [7.688, 3.396, 5.154]], "S": [[11.977, 4.633, 0.767], [11.898, 8.189, 9.582], [3.099, 8.531, 12.59], [5.544, 9.732, 4.133], [11.648, 10.072, 6.685], [7.207, 10.5, 12.18], [11.937, 4.491, 7.891], [7.133, 12.461, 2.607], [2.916, 2.957, 6.549], [2.286, 5.353, 0.243], [11.731, 11.89, 10.437], [8.537, 9.12, 1.972], [12.721, 9.622, 12.729], [11.124, 7.31, 4.092], [3.267, 6.716, 9.69], [6.233, 6.515, 11.247], [5.594, 0.86, 0.021], [9.937, 1.967, 9.298], [8.175, 3.72, 11.611], [10.695, 2.183, 2.818], [9.11, 10.234, 11.48], [7.337, 1.007, 1.097], [4.08, 0.895, 1.397], [1.079, 9.239, 4.019], [8.169, 12.296, 8.324], [0.171, 2.303, 10.278], [1.613, 8.618, 7.358], [5.4, 3.874, 9.513], [4.482, 11.942, 6.484], [1.83, 12.223, 8.651], [12.124, 8.267, 1.309], [12.737, 0.012, 4.218], [10.231, 7.032, 9.954], [4.221, 10.84, 3.056], [10.306, 4.514, 6.66], [9.957, 0.9, 5.985], [2.101, 5.422, 8.641], [4.066, 10.093, 9.563], [0.723, 0.233, 2.358], [9.24, 7.668, 4.754], [7.122, 10.54, 8.635], [6.988, 9.521, 6.892], [10.657, 12.136, 0.917], [1.189, 4.27, 3.947], [6.919, 8.954, 0.676], [10.175, 5.701, 0.406], [8.06, 7.435, 3.104], [0.422, 5.604, 12.249], [8.703, 4.361, 0.699], [7.026, 5.211, 6.328], [4.575, 4.465, 3.894], [1.461, 5.785, 5.29], [6.201, 3.361, 3.351], [8.983, 7.187, 8.334], [6.637, 1.912, 6.505], [2.767, 7.079, 1.218], [2.278, 11.782, 11.945]]}}, "structure_relaxed_by_dft": {"cubic_cell_side_angstrom": 12.818, "positions_angstrom": {"As": [[11.906, 1.075, 8.696], [5.053, 0.54, 2.975], [11.841, 9.173, 3.249], [11.315, 3.864, 9.943], [1.783, 10.532, 9.989], [10.635, 12.669, 4.008], [10.023, 0.008, 11.517], [1.993, 9.947, 0.706], [4.223, 12.118, 8.654], [2.916, 5.468, 7.013], [5.061, 5.959, 9.741], [7.705, 0.035, 5.688], [8.594, 5.114, 7.844], [4.334, 9.948, 5.768], [12.053, 0.959, 1.182], [3.047, 2.694, 4.897], [6.45, 4.971, 12.408], [0.975, 10.125, 6.043], [11.739, 7.995, 7.349], [7.558, 3.416, 5.103]], "S": [[12.329, 4.477, 1.384], [11.541, 8.249, 9.58], [3.616, 8.438, 0.055], [5.469, 10.147, 3.788], [11.579, 10.186, 6.445], [7.515, 10.233, 12.183], [11.866, 4.953, 7.864], [7.197, 0.273, 2.146], [3.316, 3.249, 7.048], [2.468, 5.254, 0.358], [11.474, 12.05, 9.919], [8.619, 9.46, 2.285], [0.036, 9.206, 12.656], [11.102, 7.157, 4.092], [2.945, 6.812, 10.083], [6.307, 6.979, 11.34], [5.256, 0.417, 12.493], [9.981, 2.262, 9.089], [8.457, 4.241, 11.543], [10.774, 1.779, 2.799], [8.769, 10.998, 10.816], [7.047, 1.161, 0.273], [4.101, 1.39, 1.109], [1.156, 9.062, 4.025], [8.359, 11.526, 7.428], [0.193, 2.403, 10.189], [1.158, 8.297, 7.476], [5.031, 4.01, 10.916], [4.571, 12.091, 6.368], [1.939, 12.438, 8.78], [12.265, 7.959, 1.348], [0.053, 0.015, 4.498], [9.589, 7.527, 9.963], [4.251, 11.249, 2.584], [10.379, 4.572, 6.517], [9.829, 0.883, 5.827], [2.077, 5.211, 9.147], [3.873, 9.957, 9.195], [0.66, 12.483, 2.575], [9.269, 7.718, 4.806], [6.823, 10.38, 8.16], [6.23, 9.018, 6.766], [10.852, 11.93, 0.6], [0.986, 3.6, 4.75], [8.795, 8.876, 0.346], [10.406, 5.065, 1.337], [7.928, 7.731, 3.278], [0.545, 5.322, 12.531], [9.296, 3.517, 0.434], [6.938, 5.223, 6.286], [4.221, 4.456, 3.963], [1.35, 5.541, 5.291], [5.985, 3.594, 3.414], [8.633, 7.404, 8.186], [6.751, 1.894, 6.597], [3.14, 6.934, 1.379], [2.329, 11.548, 11.982]]}}, "run_times": ["a learned potential's quench at 0.5 K/ps in LAMMPS, 4 melts to a run, 4 runs (400 atoms): 4,756 to 5,339 s each on 4 vCPUs (AMD EPYC).", "a learned potential's quench of 6 small cells in LAMMPS (78 atoms): 179 s on 4 vCPUs (Intel Xeon).", "r²SCAN-D3 relaxation, 6 runs (77 to 78 atoms): 71 to 403 s each on 16 vCPUs (AMD EPYC, Intel Xeon).", "r²SCAN-D3 single point, 6 runs (77 to 78 atoms): 5 to 17 s each on 16 vCPUs (AMD EPYC, Intel Xeon).", "HSE06 single point, 6 runs (77 to 78 atoms): 16 to 35 s each on 16 vCPUs (AMD EPYC, Intel Xeon)."]}